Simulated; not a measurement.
{"formula": "CdAt2", "space_group": "P-3m1", "property": "band gap", "method": {"name": "HSE06, without phonons or spin–orbit coupling, but for the values that name the coupling", "program": "dft", "known_error": "We have no test against measurement on compounds of Po or At, and in our tests on 56 of Tl, Pb or Bi, HSE06 without spin–orbit coupling missed the measured gap by 0.5 eV on average, and was usually too wide."}, "notes": ["HSE06's band edges were sought on its k-mesh, at points where the ground state's bands lie at or near their edges, and where its own levels pointed to a narrower gap. So a place that symmetry doesn't fix is usually taken from those bands, and is only rough.", "The change that spin–orbit coupling makes to the gap is from HSE06 made self-consistent with it.", "The gap with the coupling is the one to compare with measurement.", "In our tests on 16 gaps under 4 eV, HSE06 with the coupling was 0.2 eV narrower than measured on average, and it can be 1 eV narrower in an ionic crystal.", "Coordinates of k are in the reciprocal axes of the conventional cell.", "The remaining notes are on the crystal's structure and ground state.", "Nearly all the compounds of At from which the hull is built are copies of like elements' compounds, so a missing competing phase is likelier than usual.", "Spin–orbit coupling, left out unless a result names it, is strong in At. In our r²SCAN tests it raised four astatides' formation energies by 0.2 eV per At atom, lowered KAtF₄'s by as much, and narrowed the astatides' gaps by up to 0.9 eV."], "structure": {"cell": {"a": 4.35, "c": 7.065}, "sites": [["Cd", "1a", 0, 0, 0], ["At", "2d", "1/3", "2/3", 0.2534]], "relaxed_in": "r²SCAN+rVV10", "starting_structure": "a guess, made by putting other elements into another crystal's structure, with its cell estimated from like compounds, by learned potentials and a fit to DFT's volumes"}, "values": {"band_gap_eV": 2.14, "gap_type": "indirect", "valence_top_at": "near k = (0.1, 0, 0.24)", "conduction_bottom_at": "Γ", "least_direct_gap_eV": 2.34, "least_direct_gap_at": "Γ", "band_gap_with_spin_orbit_eV": 1.22, "least_direct_gap_with_spin_orbit_eV": 1.42}, "ground_state": {"method": "r²SCAN+rVV10", "program": "dft", "energy_above_hull_meV_per_atom": 0, "band_gap_eV": 1.81, "band_gap_with_spin_orbit_eV": 1.01, "magnetic_order": "none"}, "notes_on_the_results": {"notes": ["At their nearest, the two edges' k-points lie 0.27 Å⁻¹ apart."]}, "run_times": {"this_property": ["HSE06 single point with band energies, 2 runs (3 atoms): 20 s (36 k-points, bands at 2 k-points) and 24 s (108 k-points, bands at 4 k-points) on 16 vCPUs (Intel Xeon).", "HSE06+SOC single point with band energies (3 atoms, 36 k-points, bands at 2 k-points): 56 s on 16 vCPUs (Intel Xeon).", "Together these used 27 vCPU-minutes."]}}